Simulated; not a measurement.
{"series": "Pairs of Cl on a site of O with a defect on a site of Zr in monoclinic ZrO2, at the charge +1", "what_changes": "the partner", "about": "These values are gathered from the members' own records, and the series may have further members that aren't given here. A pair of members is compared in the methods that have both. The methods disagree on it if two put it in opposite orders, each by more than any stated margin, and it's otherwise too close to tell if one is within that margin. Signs are counted likewise. A percentage is null where the mean size is within the margin. Agreement between methods doesn't show that they're right.", "quantities": [{"quantity": "the relaxation volume with the Fermi level tied to the conduction band's edge, in Å³", "methods_and_checks": ["Plane-wave PAW DFT, from supercells' stresses, with each method on its own lattice. Against measurements, and as a share of their mean size, HSE06 missed the volumes of 12 dopants in Si, Ge, GaAs and diamond by 20% on average, the pressure shifts of 16 levels in Si, Ge, GaAs and InP by 19%, and the traceless dipoles of 6 defects in Si and diamond by 26%, with every clear sign right. Most of those levels' shifts are largely the band's own. No other host was checked, and so no oxide or nitride."], "members": [{"member": "Ge on a site of Zr", "HSE06": 6.3, "DD-r²SCAN": 6.9, "r²SCAN": 7.0}, {"member": "Nb on a site of Zr", "HSE06": 1.5, "DD-r²SCAN": -1.0, "r²SCAN": -0.5}, {"member": "Si on a site of Zr", "HSE06": 3.3, "DD-r²SCAN": 4.9, "r²SCAN": 4.9}, {"member": "Ta on a site of Zr", "HSE06": 1.8, "DD-r²SCAN": -0.8, "r²SCAN": -0.2}], "agreement": {"margin": 0.7, "all methods": {"on_each_member's_sign": {"agree": 2, "disagree": 2}, "on_each_pair's_order": {"agree": 5, "disagree": 0, "too_close_to_tell": 1}}, "DD-r²SCAN against HSE06": {"on_each_member's_sign": {"agree": 2, "disagree": 2}, "on_each_pair's_order": {"agree": 5, "disagree": 0, "too_close_to_tell": 1}, "mean_difference": -0.725, "mean_absolute_difference_as_percent_of_the_mean_size": 56.6, "mean_absolute_difference_in_changes_between_members_as_percent_of_their_mean_size": 98.7}, "r²SCAN against HSE06": {"on_each_member's_sign": {"agree": 2, "disagree": 0, "too_close_to_tell": 2}, "on_each_pair's_order": {"agree": 5, "disagree": 0, "too_close_to_tell": 1}, "mean_difference": -0.425, "mean_absolute_difference_as_percent_of_the_mean_size": 48.8, "mean_absolute_difference_in_changes_between_members_as_percent_of_their_mean_size": 84.9}}}]}